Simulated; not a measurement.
{"material": "P6₃/mmc Re(10-11) on I-42d ZnSiAs₂(110)", "family": "metals on semiconductors and insulators", "design": {"substrate": "ZnSiAs2", "film": "Re", "fit": 1}, "method": "One abrupt interface between two stoichiometric slabs in vacuum, at 0 K, with the film strained to the substrate. Indices are on the axes of each space group's standard setting. Each crystal was relaxed beforehand in r²SCAN+rVV10 in VASP. The learned potential PET-MAD ranked its faces and endings, and with D3 chose the arrangement, and but for magnetic metals and some other magnets set the film's thinning and inner displacements and each slab's far face, which DFT holds as they are. r²SCAN+rVV10 in our DFT code (PAW, 480 eV, dipole correction) relaxed up to 6 Å on each side of the interface, and the same atoms of each slab alone, for up to three pairs of endings. The values are those of the pair with the highest work of separation less the cost of its two cuts, which is the potential's less what the bare slabs gain in DFT. Band edges are those of the unstrained bulk crystals in HSE06, plus any spin–orbit shift from r²SCAN in VASP, lined up by the atoms' potentials in each slab's middle, and followed to the interface along any field there.", "check_against_measurements": {"summary": "The barriers were compared with published measurements on 249 pairs, whatever face was measured and with a pair's two barriers related by its measured gap, and were 0.45 eV off for electrons and 0.53 for holes (root mean square), with the largest misses on wide gaps. Their differences between two substrates under one metal beat predicting none, though for electrons only narrowly without the gaps of over 5 eV, but those between two metals on one substrate didn't: they were 0.44 eV off against 0.38, though 70% of those measured at 0.2 eV or more had the right sign. The works were compared with those of 62 pairs, mostly from liquid drops on ceramics or glass and then raised by 28% (the median by which the solid metals' calculated surface energies exceed their liquids' measured surface tensions), and were 0.76 J/m² too high on average, most of all on nitrides, SiC and diamond, and their differences were worse than predicting none (1.04 against 0.54 J/m²). The dipole is unchecked. Where two metals' barriers were calculated to differ by 0.65 eV or more, the measured difference was typically a third of that, so a ranking of metals is the calculation's, and may not hold in real contacts. The 25 electron barriers that were calculated at 0.6 eV or less, with 1.5 eV or more for holes, were 0.5 eV too low on average. About a fifth of the library was added after this comparison: most of its magnets, ordered alloys and semimetals, every crystal of over 24 atoms, and those with Pr, Nd or a noble gas. Eleven electron barriers with those metals, seven of them Cr's, were then 0.77 eV off, or 0.43 without Cr on BN, which was 2.2 eV too low. Three more were stopped unfinished.", "properties": {"electron barrier": {"bar": "missed, with an error in a change of substrate of 0.63 eV, against a bar of 0.40 and 1.31 for predicting no change", "least_change_taken_as_resolved": "0.65 eV"}, "hole barrier": {"bar": "missed, with an error in a change of substrate of 0.80 eV, against a bar of 0.40 and 1.71 for predicting no change", "least_change_taken_as_resolved": "0.8 eV"}}, "failed": {"a barrier's change between two metals on one substrate": "an error of 0.44 eV, against a bar of 0.40 and 0.38 for predicting no change", "work of separation": "an error in a change of 1.04 J/m², against a bar of 0.45 and 0.54 for predicting no change"}}, "known_limit": "Against measurements of liquid metals on crystals with a gap, this method's works of separation did worse than predicting no change. They are those of ideal, clean faces, and can be many times the measured ones, above all on diamond, SiC and nitrides. Our DFT code often warns that a k-mesh, which is shifted off Γ, lacks the crystal's symmetry. For 107 bulk crystals with that warning, the HSE06 gaps were within 0.1 eV of VASP's. Its effect on the slabs is untested.", "warnings": ["Nothing tests how far the two crystals would react in time, or whether this interface could be grown. Other faces, endings or oxygen contents can give very different values."], "caution": "Some of these results are doubtful; see the notes after them.", "substrate": {"formula": "ZnSiAs2", "space_group": "I-42d", "lattice_lengths_A": [5.592, 5.592, 10.902], "face": "(110)", "cells_in_the_ending": 1, "outer_planes_before_relaxing": "ZnSiAs₂, ZnSiAs₂ at 2.0 Å", "on_the_relaxed_bare_face": "each element's outermost atom lies at a depth of 0.0 Å for As, 0.8 Å for Zn and 0.9 Å for Si", "hse06_gap_eV": 1.69, "r2scan_rvv10_gap_without_spin_orbit_coupling_eV": 1.37, "spin_orbit_coupling_included": true, "bare_ionisation_energy_eV": 5.37, "bare_electron_affinity_eV": 3.67}, "film": {"formula": "Re", "space_group": "P6_3/mmc", "lattice_lengths_A": [2.751, 2.751, 4.448], "face": "(10-11)", "cells_in_the_ending": 1, "outer_planes_before_relaxing": "Re, Re at 0.4 Å, Re at 2.1 Å, Re at 2.5 Å", "note": "The lattice lengths are the unstrained crystal's, and the bare levels the strained film's.", "bare_work_function_eV": 5.11}, "fit": "6 cells of Re(10-11) on 2 of ZnSiAs₂(110), with [01-1-1] along [1-11], in 86.2 Å² and 168 atoms; the film is strained by +3.4% and +0.1% in the plane and −1.1% along its normal", "values": {"electron_barrier_eV": 0.83, "hole_barrier_eV": 0.86, "work_of_separation_J_per_m2": 3.63, "shortest_distance_across_A": 2.39, "interface_dipole_eV": 0.61}, "standard_errors": {}, "definitions": {"electron_barrier_eV": "The substrate's conduction edge less the Fermi level.", "hole_barrier_eV": "The Fermi level less the substrate's valence edge.", "work_of_separation_J_per_m2": "The energy to part the interface into two relaxed slabs, with the film still strained.", "shortest_distance_across_A": "The shortest distance between an atom of the substrate and one of the film.", "interface_dipole_eV": "How far joining raises the film's levels against the substrate's, from where a common vacuum level puts them."}, "search": ["the learned potential PET-MAD, with D3's dispersion, relaxed 32 placings, and has a work of separation of 3.73 J/m² for this one", "ZnSiAs₂ ends, before relaxing and in one cell of its face, in ZnSiAs₂, ZnSiAs₂ at 2.0 Å", "Re ends, before relaxing and in one cell of its face, in Re, Re at 0.4 Å, Re at 2.1 Å, Re at 2.5 Å"], "other_endings": [], "bonding": "shortest distance across 2.39 Å (Re–Si, the film's atom first); contacts within 1.17 times their covalent radii and 0.7 Å of both atoms' shortest: Re–Si 8.1 per nm² at 2.39–2.56 Å, Re–As 16.2 per nm² at 2.40–2.62 Å, Re–Zn 8.1 per nm² at 2.57–2.99 Å", "structure": {"cell_A": [[6.734, 0.0, 0.0], [2.553, 12.802, 0.0], [0.0, 0.0, 48.0]], "symbols": "As Zn Si As As Zn Si As As Zn Si As As Zn Si As As Zn Si As As Zn Si As As Zn Si As As Zn Si As As Zn Si As As Zn Si As As Zn Si As As Zn Si As As Zn Si As As Zn Si As As Zn Si As As Zn Si As As Zn Si As As Zn Si As As Zn Si As As Zn Si As As Zn Si As As Zn Si As As Zn Si As As Zn Si As Re Re Re Re Re Re Re Re Re Re Re Re Re Re Re Re Re Re Re Re Re Re Re Re Re Re Re Re Re Re Re Re Re Re Re Re Re Re Re Re Re Re Re Re Re Re Re Re Re Re Re Re Re Re Re Re Re Re Re Re Re Re Re Re Re Re Re Re Re Re Re Re", "substrate_atoms": 96, "positions_from_the_learned_potential_A": [[1.37, 3.94, 6.75], [6.03, 3.01, 7.55], [6.21, 12.43, 7.57], [5.73, 0.6, 7.06], [2.27, 0.79, 9.05], [2.26, 3.27, 9.0], [2.59, 12.79, 9.08], [4.59, 4.02, 9.19], [5.69, 0.82, 11.04], [3.38, 0.01, 11.11], [5.69, 3.18, 11.1], [1.19, 3.96, 11.12], [4.56, 3.96, 13.02], [6.73, 0.0, 13.07], [2.32, 3.2, 13.07], [2.29, 0.84, 13.12], [1.25, 4.04, 14.99], [5.69, 3.2, 15.04], [3.37, 0.0, 15.04], [5.6, 0.76, 15.09], [2.23, 0.76, 16.97], [2.32, 3.2, 17.02], [6.73, 0.0, 17.02], [4.61, 4.04, 17.07], [5.66, 0.84, 18.95], [3.37, 0.0, 19.0], [5.69, 3.2, 19.0], [1.19, 3.96, 19.05], [4.56, 3.96, 20.92], [6.73, 0.0, 20.97], [2.32, 3.2, 20.97], [2.29, 0.84, 21.02], [1.25, 4.04, 22.9], [5.69, 3.2, 22.95], [3.37, 0.0, 22.95], [5.6, 0.76, 23.0], [2.27, 0.78, 24.87], [2.27, 3.22, 24.94], [0.06, 0.0, 24.88], [4.54, 4.06, 25.0], [5.7, 0.83, 26.76], [6.04, 12.55, 26.66], [5.59, 3.19, 26.93], [1.09, 3.95, 26.94], [4.71, 3.41, 29.25], [6.61, 0.8, 28.98], [1.56, 3.0, 29.03], [3.28, 0.41, 28.93], [6.01, 10.34, 6.75], [3.94, 9.41, 7.55], [1.56, 6.02, 7.57], [3.63, 7.0, 7.06], [6.91, 7.2, 9.05], [6.91, 9.67, 9.0], [4.68, 6.39, 9.08], [2.5, 10.42, 9.19], [3.59, 7.22, 11.04], [1.29, 6.41, 11.11], [3.59, 9.58, 11.1], [5.83, 10.36, 11.12], [2.47, 10.36, 13.02], [4.64, 6.4, 13.07], [6.96, 9.6, 13.07], [6.94, 7.24, 13.12], [5.89, 10.44, 14.99], [3.6, 9.6, 15.04], [8.01, 6.4, 15.04], [3.51, 7.16, 15.09], [6.88, 7.16, 16.97], [6.96, 9.6, 17.02], [4.64, 6.4, 17.02], [2.52, 10.44, 17.07], [3.57, 7.24, 18.95], [8.01, 6.4, 19.0], [3.6, 9.6, 19.0], [5.83, 10.36, 19.05], [2.47, 10.36, 20.92], [4.64, 6.4, 20.97], [6.96, 9.6, 20.97], [6.94, 7.24, 21.02], [5.89, 10.44, 22.9], [3.6, 9.6, 22.95], [8.01, 6.4, 22.95], [3.51, 7.16, 23.0], [6.9, 7.12, 24.92], [6.97, 9.55, 24.91], [4.65, 6.42, 24.9], [2.5, 10.45, 24.96], [3.54, 7.3, 26.78], [7.99, 6.4, 27.0], [3.59, 9.72, 26.89], [5.85, 10.17, 26.99], [2.7, 10.59, 28.94], [4.8, 6.86, 28.71], [5.9, 9.8, 29.38], [7.79, 7.34, 29.27], [2.21, 3.09, 41.25], [4.5, 4.83, 40.99], [4.13, 2.8, 39.36], [6.28, 4.5, 38.98], [4.06, 4.54, 37.22], [6.24, 6.28, 36.88], [5.9, 4.22, 35.2], [3.13, 3.8, 34.83], [5.89, 6.02, 33.12], [4.91, 3.45, 32.77], [2.8, 3.59, 30.99], [4.96, 5.3, 30.81], [7.12, 5.23, 41.25], [2.68, 6.97, 40.99], [2.31, 4.93, 39.36], [4.46, 6.63, 38.98], [2.24, 6.67, 37.22], [4.42, 8.42, 36.88], [4.08, 6.36, 35.18], [1.31, 5.94, 34.83], [4.04, 8.15, 33.08], [3.06, 5.59, 32.72], [7.59, 5.61, 31.08], [3.11, 7.31, 30.78], [5.31, 7.36, 41.25], [7.59, 9.1, 40.99], [7.23, 7.06, 39.36], [2.64, 8.77, 38.98], [7.16, 8.81, 37.22], [2.6, 10.55, 36.88], [2.26, 8.49, 35.17], [6.22, 8.09, 34.81], [2.22, 10.26, 33.06], [7.99, 7.72, 32.72], [5.84, 7.79, 30.93], [8.0, 9.5, 30.63], [3.49, 9.49, 41.25], [5.77, 11.24, 40.99], [5.41, 9.2, 39.36], [7.55, 10.9, 38.98], [5.34, 10.94, 37.22], [7.52, 12.68, 36.88], [7.18, 10.62, 35.17], [4.4, 10.21, 34.81], [7.17, 12.43, 33.11], [6.19, 9.82, 32.71], [4.0, 9.87, 30.95], [6.26, 11.71, 30.83], [8.4, 11.63, 41.25], [1.4, 0.57, 40.99], [3.59, 11.33, 39.36], [3.18, 0.23, 38.98], [0.97, 0.27, 37.22], [3.15, 2.01, 36.88], [5.35, 12.75, 35.15], [2.6, 12.33, 34.81], [2.79, 1.76, 33.05], [4.34, 11.97, 32.64], [8.92, 12.04, 31.03], [1.8, 1.06, 30.72], [4.03, 0.96, 41.25], [6.32, 2.7, 40.99], [5.95, 0.66, 39.36], [1.36, 2.37, 38.98], [5.88, 2.41, 37.22], [1.33, 4.15, 36.88], [0.99, 2.07, 35.17], [4.95, 1.68, 34.82], [0.98, 3.86, 33.14], [6.7, 1.3, 32.71], [4.55, 1.43, 30.9], [6.7, 3.16, 30.8]], "relaxed_positions_A": [[1.37, 3.94, 6.75], [6.03, 3.01, 7.55], [6.21, 12.43, 7.57], [5.73, 0.6, 7.06], [2.27, 0.79, 9.05], [2.26, 3.27, 9.0], [2.59, 12.79, 9.08], [4.59, 4.02, 9.19], [5.69, 0.82, 11.04], [3.38, 0.01, 11.11], [5.69, 3.18, 11.1], [1.19, 3.96, 11.12], [4.56, 3.96, 13.02], [6.73, 0.0, 13.07], [2.32, 3.2, 13.07], [2.29, 0.84, 13.12], [1.25, 4.04, 14.99], [5.69, 3.2, 15.04], [3.37, 0.0, 15.04], [5.6, 0.76, 15.09], [2.23, 0.76, 16.97], [2.32, 3.2, 17.02], [6.73, 0.0, 17.02], [4.61, 4.04, 17.07], [5.66, 0.84, 18.95], [3.37, 0.0, 19.0], [5.69, 3.2, 19.0], [1.19, 3.96, 19.05], [4.56, 3.96, 20.92], [6.73, 0.0, 20.97], [2.32, 3.2, 20.97], [2.29, 0.84, 21.02], [1.25, 4.04, 22.9], [5.69, 3.2, 22.95], [3.37, 0.0, 22.95], [5.6, 0.76, 23.0], [2.27, 0.76, 24.87], [2.27, 3.21, 24.94], [0.05, 0.0, 24.88], [4.54, 4.07, 24.99], [5.71, 0.83, 26.78], [6.06, 12.55, 26.67], [5.59, 3.19, 26.9], [1.11, 3.92, 26.97], [4.7, 3.34, 29.25], [6.56, 0.77, 29.04], [1.61, 2.94, 29.04], [3.18, 0.46, 28.93], [6.01, 10.34, 6.75], [3.94, 9.41, 7.55], [1.56, 6.02, 7.57], [3.63, 7.0, 7.06], [6.91, 7.2, 9.05], [6.91, 9.67, 9.0], [4.68, 6.39, 9.08], [2.5, 10.42, 9.19], [3.59, 7.22, 11.04], [1.29, 6.41, 11.11], [3.59, 9.58, 11.1], [5.83, 10.36, 11.12], [2.47, 10.36, 13.02], [4.64, 6.4, 13.07], [6.96, 9.6, 13.07], [6.94, 7.24, 13.12], [5.89, 10.44, 14.99], [3.6, 9.6, 15.04], [8.01, 6.4, 15.04], [3.51, 7.16, 15.09], [6.88, 7.16, 16.97], [6.96, 9.6, 17.02], [4.64, 6.4, 17.02], [2.52, 10.44, 17.07], [3.57, 7.24, 18.95], [8.01, 6.4, 19.0], [3.6, 9.6, 19.0], [5.83, 10.36, 19.05], [2.47, 10.36, 20.92], [4.64, 6.4, 20.97], [6.96, 9.6, 20.97], [6.94, 7.24, 21.02], [5.89, 10.44, 22.9], [3.6, 9.6, 22.95], [8.01, 6.4, 22.95], [3.51, 7.16, 23.0], [6.91, 7.12, 24.92], [6.96, 9.55, 24.93], [4.65, 6.42, 24.92], [2.49, 10.46, 24.95], [3.54, 7.31, 26.81], [7.99, 6.37, 27.03], [3.59, 9.73, 26.88], [5.87, 10.16, 27.04], [2.72, 10.56, 29.0], [4.88, 6.97, 28.74], [5.89, 9.73, 29.43], [7.79, 7.29, 29.32], [2.19, 3.08, 41.27], [4.48, 4.82, 41.01], [4.12, 2.79, 39.39], [6.26, 4.49, 39.01], [4.04, 4.53, 37.25], [6.22, 6.27, 36.91], [5.87, 4.2, 35.21], [3.14, 3.79, 34.86], [5.81, 5.99, 33.13], [4.92, 3.43, 32.81], [2.8, 3.62, 31.03], [4.93, 5.3, 30.79], [7.11, 5.22, 41.27], [2.66, 6.96, 41.01], [2.3, 4.92, 39.39], [4.44, 6.62, 39.01], [2.23, 6.66, 37.25], [4.41, 8.41, 36.91], [4.05, 6.35, 35.22], [1.31, 5.94, 34.87], [4.01, 8.12, 33.08], [3.1, 5.58, 32.8], [7.57, 5.6, 31.16], [3.14, 7.24, 30.8], [5.29, 7.35, 41.27], [7.58, 9.09, 41.01], [7.21, 7.06, 39.39], [2.62, 8.76, 39.01], [7.14, 8.8, 37.25], [2.59, 10.54, 36.91], [2.22, 8.48, 35.19], [6.21, 8.08, 34.86], [2.17, 10.23, 33.08], [8.01, 7.69, 32.78], [5.85, 7.77, 31.03], [8.03, 9.47, 30.7], [3.47, 9.48, 41.27], [5.76, 11.23, 41.01], [5.39, 9.19, 39.39], [7.53, 10.89, 39.01], [5.32, 10.93, 37.25], [7.5, 12.67, 36.91], [7.15, 10.62, 35.18], [4.41, 10.21, 34.84], [7.12, 12.41, 33.11], [6.21, 9.82, 32.75], [4.02, 9.87, 31.03], [6.3, 11.71, 30.8], [8.38, 11.62, 41.27], [1.38, 0.56, 41.01], [3.57, 11.32, 39.39], [3.16, 0.22, 39.01], [0.95, 0.26, 37.25], [3.13, 2.0, 36.91], [5.34, 12.74, 35.18], [2.61, 12.32, 34.84], [2.77, 1.74, 33.03], [4.35, 11.95, 32.66], [8.95, 12.02, 31.09], [1.77, 1.07, 30.78], [4.01, 0.95, 41.27], [6.3, 2.69, 41.01], [5.93, 0.65, 39.39], [1.34, 2.36, 39.01], [5.86, 2.4, 37.25], [1.31, 4.14, 36.91], [0.96, 2.06, 35.19], [4.96, 1.65, 34.87], [0.94, 3.82, 33.16], [6.69, 1.3, 32.77], [4.52, 1.4, 30.95], [6.74, 3.19, 30.79]], "largest_force_eV_per_A": 0.045}, "notes_on_the_results": {"warnings": ["The joined cell has rearranged, moving an atom of Si in ZnSiAs₂ by 1.2 Å, and another search could end elsewhere.", "The crystals have begun to react or mix, and the values include that. These atoms have lost at least half of their shortest bonds to their own crystal, and are bonded to the other: 1 As of ZnSiAs₂ (from Zn to Re) and 1 Si of ZnSiAs₂ (from As to Re)."]}, "run_times": ["structure search with the learned potential PET-MAD and D3 (168 atoms): 285 s on 16 vCPUs (AMD EPYC).", "r²SCAN+rVV10 potentials and edges of a bulk crystal in our DFT code (8 atoms): 8 s on 16 vCPUs (AMD EPYC).", "HSE06 band edges of a bulk crystal in our DFT code (8 atoms): 18 s on 16 vCPUs (Intel Xeon).", "r²SCAN+rVV10 relaxation of a slab in our DFT code, 3 runs (72 to 168 atoms): 130 to 3,105 s each on 16 vCPUs (AMD EPYC, Intel Xeon).", "r²SCAN+rVV10 single point of a slab in our DFT code (168 atoms): 465 s on 60 vCPUs (Intel Xeon).", "r²SCAN+rVV10 single point of a slab in our DFT code, 2 runs (72 to 96 atoms): 183 to 246 s each on 16 vCPUs (Intel Xeon)."]}